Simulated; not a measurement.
{"material": "Amm2 BaTiO₃(010) on R-3m KTbS₂(10-14)", "family": "junctions of semiconductors and insulators", "design": {"substrate": "KTbS2", "film": "BaTiO3 Amm2", "fit": 1}, "method": "One abrupt interface between two stoichiometric slabs in vacuum, at 0 K, with the film strained to the substrate. Indices are on the axes of each space group's standard setting. Each crystal was relaxed beforehand in r²SCAN+rVV10 in VASP. The learned potential PET-MAD ranked its faces and endings, and with D3 chose the arrangement, and but for magnetic metals and some other magnets set the film's thinning and inner displacements and each slab's far face, which DFT holds as they are. r²SCAN+rVV10 in our DFT code (PAW, 480 eV, dipole correction) relaxed up to 6 Å on each side of the interface, and the same atoms of each slab alone, for up to three pairs of endings. The values are those of the pair with the highest work of separation less the cost of its two cuts, which is the potential's less what the bare slabs gain in DFT. Band edges are those of the unstrained bulk crystals in HSE06, plus any spin–orbit shift from r²SCAN in VASP, lined up by the atoms' potentials in each slab's middle, and followed to the interface along any field there.", "check_against_measurements": {"summary": "The valence offsets were compared with published measurements on 103 pairs, whatever face was measured, and the conduction offsets on 40, many of them derived from measured gaps. They were 0.91 and 0.93 eV off (root mean square). Half of the valence offsets were within 0.38 eV, but 19 missed by over 1 eV, and the worst by 3.9 eV. Sorted afterwards, those with a face that is said to be made neutral by a partly filled plane, or with a warning of a field, did no better than predicting no change, and those with a gap of over 6 eV were about 1.2 eV off. The work and the dipole are unchecked. About a fifth of the library was added after this comparison: most of its magnets, ordered alloys and semimetals, every crystal of over 24 atoms, and those with Pr, Nd or a noble gas.", "properties": {"valence offset": {"bar": "missed, with a mean error in a change of 0.92 eV, against a bar of 0.35 and 1.76 for predicting no change", "least_change_taken_as_resolved": "0.95 eV"}, "conduction offset": {"bar": "missed, with a mean error in a change of 0.70 eV, against a bar of 0.35 and 1.42 for predicting no change", "least_change_taken_as_resolved": "0.95 eV"}}}, "known_limit": "Where our DFT code holds a lanthanide's 4f shell in the core, it uses pslibrary's PAW files with an added f projector. That projector was set by agreement with VASP, so a repeat in VASP isn't wholly independent.", "warnings": ["The 4f electrons of Tb are held in the core, as for a trivalent atom, by pslibrary's PAW files with an added f projector that was set by agreement with VASP.", "Nothing tests how far the two crystals would react in time, or whether this interface could be grown. Other faces, endings or oxygen contents can give very different values."], "caution": "Some of these results are doubtful; see the notes after them.", "substrate": {"formula": "KTbS2", "space_group": "R-3m", "lattice_lengths_A": [4.038, 4.038, 21.829], "face": "(10-14)", "cells_in_the_ending": 1, "outer_planes_before_relaxing": "KTbS, S at 0.4 Å, KTbS at 3.1 Å", "on_the_relaxed_bare_face": "each element's outermost atom lies at a depth of 0.0 Å for K, 0.0 Å for S and 0.4 Å for Tb", "hse06_gap_eV": 3.14, "r2scan_rvv10_gap_without_spin_orbit_coupling_eV": 2.6, "spin_orbit_coupling_included": true, "bare_ionisation_energy_eV": 5.38, "bare_electron_affinity_eV": 2.24}, "film": {"formula": "BaTiO3", "space_group": "Amm2", "lattice_lengths_A": [3.972, 5.668, 5.683], "face": "(010)", "cells_in_the_ending": 1, "outer_planes_before_relaxing": "O, BaTiO at 1.4 Å, O₂ at 2.8 Å (the cut goes through a plane of O₂, and leaves it partly filled, with O)", "on_the_relaxed_bare_face": "each element's outermost atom lies at a depth of 0.0 Å for O, 1.0 Å for Ba and 1.2 Å for Ti", "note": "The lattice lengths are the unstrained crystal's, and the bare levels the strained film's.", "hse06_gap_eV": 3.52, "r2scan_rvv10_gap_without_spin_orbit_coupling_eV": 2.44, "spin_orbit_coupling_included": true, "bare_ionisation_energy_eV": 6.89, "bare_electron_affinity_eV": 3.38}, "fit": "3 cells of BaTiO₃(010) on 2 of KTbS₂(10-14), with [100] along [1-210], in 69.8 Å² and 161 atoms; the film is strained by +1.7% and +1.4% in the plane and −0.1% along its normal", "values": {"valence_offset_eV": -2.07, "conduction_offset_eV": -1.69, "work_of_separation_J_per_m2": 0.8, "shortest_distance_across_A": 2.24, "interface_dipole_eV": -0.56, "alignment": "staggered (type II), with the lower conduction edge in BaTiO₃ and the higher valence edge in KTbS₂"}, "standard_errors": {}, "definitions": {"valence_offset_eV": "The film's valence edge less the substrate's.", "conduction_offset_eV": "The film's conduction edge less the substrate's.", "work_of_separation_J_per_m2": "The energy to part the interface into two relaxed slabs, with the film still strained.", "shortest_distance_across_A": "The shortest distance between an atom of the substrate and one of the film.", "interface_dipole_eV": "How far joining raises the film's levels against the substrate's, from where a common vacuum level puts them."}, "search": ["the learned potential PET-MAD, with D3's dispersion, relaxed 32 placings, and has a work of separation of 0.88 J/m² for this one", "KTbS₂ ends, before relaxing and in one cell of its face, in KTbS, S at 0.4 Å, KTbS at 3.1 Å", "BaTiO₃ ends, before relaxing and in one cell of its face, in O, BaTiO at 1.4 Å, O₂ at 2.8 Å (the cut goes through a plane of O₂, and leaves it partly filled, with O)", "the potential has no spin, and was given Y in place of Tb"], "other_endings": [], "bonding": "shortest distance across 2.24 Å (O–Tb, the film's atom first); contacts within 1.17 times their covalent radii and 0.7 Å of both atoms' shortest: O–Tb 2.9 per nm² at 2.24–2.36 Å, O–K 1.4 per nm² at 2.50 Å, Ba–S 4.3 per nm² at 3.16–3.32 Å, Ti–K 1.4 per nm² at 4.17 Å", "structure": {"cell_A": [[4.038, 0.0, 0.0], [0.0, 17.285, 0.0], [0.0, 0.0, 53.76]], "symbols": "S K Tb S S K Tb S S K Tb S S K Tb S S K Tb S S K Tb S S K Tb S S K Tb S S K Tb S S K Tb S S K Tb S S K Tb S S K Tb S S K Tb S O Ba Ti O O O Ba Ti O O O Ba Ti O O O Ba Ti O O O Ba Ti O O O Ba Ti O O O Ba Ti O O O Ba Ti O O O Ba Ti O O O Ba Ti O O O Ba Ti O O O Ba Ti O O O Ba Ti O O O Ba Ti O O O Ba Ti O O O Ba Ti O O O Ba Ti O O O Ba Ti O O O Ba Ti O O O Ba Ti O O O Ba Ti O O", "substrate_atoms": 56, "positions_from_the_learned_potential_A": [[2.02, 8.43, 7.16], [0.01, 5.93, 7.17], [4.04, 1.52, 7.54], [2.02, 3.44, 7.51], [0.0, 1.64, 10.19], [2.02, 7.82, 10.26], [2.02, 3.56, 10.26], [4.04, 5.41, 10.44], [2.02, 3.53, 13.04], [0.0, 1.09, 13.21], [0.0, 5.42, 13.21], [2.02, 7.3, 13.39], [4.04, 5.42, 15.98], [2.02, 2.98, 16.16], [2.02, 7.3, 16.16], [0.0, 0.54, 16.34], [2.02, 7.31, 18.92], [0.0, 4.87, 19.1], [0.0, 0.55, 19.1], [2.02, 2.43, 19.28], [4.04, 0.53, 21.78], [2.02, 6.68, 22.16], [2.02, 2.43, 22.01], [4.03, 4.28, 22.24], [2.01, 2.23, 24.66], [4.04, 0.02, 24.75], [4.03, 4.0, 25.06], [2.01, 5.83, 25.45], [2.02, 17.07, 7.16], [0.01, 14.58, 7.17], [4.04, 10.16, 7.54], [2.02, 12.08, 7.51], [0.0, 10.29, 10.19], [2.02, 16.46, 10.26], [2.02, 12.2, 10.26], [4.04, 14.05, 10.44], [2.02, 12.18, 13.04], [0.0, 9.74, 13.21], [-0.0, 14.06, 13.21], [2.02, 15.94, 13.39], [4.04, 14.06, 15.98], [2.02, 11.62, 16.16], [2.02, 15.94, 16.16], [0.0, 9.19, 16.34], [2.02, 15.95, 18.92], [-0.0, 13.51, 19.1], [-0.0, 9.19, 19.1], [2.02, 11.07, 19.28], [0.0, 9.19, 21.89], [2.02, 15.39, 21.98], [2.02, 11.1, 22.14], [0.0, 12.95, 22.22], [2.03, 11.22, 24.95], [4.03, 8.44, 24.93], [0.01, 13.22, 25.03], [2.03, 15.06, 25.02], [3.99, 14.61, 46.6], [1.99, 16.05, 45.56], [4.0, 13.4, 45.36], [1.96, 13.02, 45.43], [3.98, 14.52, 43.94], [3.98, 11.55, 44.11], [1.99, 13.17, 42.59], [0.05, 10.4, 42.66], [1.92, 16.0, 42.65], [3.99, 11.63, 41.24], [3.99, 14.51, 41.2], [1.97, 16.09, 39.81], [3.99, 13.3, 39.81], [1.97, 13.12, 39.8], [3.99, 14.51, 38.41], [3.99, 11.63, 38.37], [1.97, 13.21, 36.97], [3.99, 10.42, 36.97], [1.97, 16.0, 36.97], [3.99, 11.63, 35.58], [3.99, 14.51, 35.54], [1.97, 16.09, 34.14], [3.99, 13.3, 34.14], [1.97, 13.12, 34.14], [4.0, 14.53, 32.76], [4.01, 11.66, 32.65], [1.94, 13.18, 31.44], [3.88, 10.34, 31.31], [2.05, 16.01, 31.21], [0.02, 11.46, 29.79], [4.04, 14.56, 29.9], [1.94, 15.75, 28.25], [3.9, 13.11, 28.79], [2.05, 12.97, 28.78], [0.04, 13.76, 27.16], [3.99, 8.85, 46.6], [1.99, 10.29, 45.56], [4.0, 7.64, 45.36], [1.96, 7.26, 45.43], [3.98, 8.76, 43.94], [3.98, 5.79, 44.11], [1.99, 7.41, 42.59], [0.05, 4.64, 42.66], [1.92, 10.24, 42.65], [3.99, 5.87, 41.24], [3.99, 8.75, 41.2], [1.97, 10.33, 39.81], [3.99, 7.54, 39.81], [1.97, 7.36, 39.8], [3.99, 8.75, 38.41], [3.99, 5.86, 38.37], [1.97, 7.44, 36.97], [3.99, 4.66, 36.97], [1.97, 10.24, 36.97], [3.99, 5.87, 35.58], [3.99, 8.75, 35.54], [1.97, 10.33, 34.14], [3.99, 7.54, 34.14], [1.97, 7.36, 34.14], [4.0, 8.79, 32.78], [4.0, 5.89, 32.65], [1.95, 7.4, 31.38], [3.9, 4.62, 31.29], [2.05, 10.23, 31.32], [4.03, 5.78, 29.83], [4.01, 8.72, 30.08], [1.96, 10.25, 28.19], [3.92, 7.6, 28.67], [2.04, 7.32, 28.65], [4.01, 8.8, 27.39], [3.99, 3.09, 46.6], [1.99, 4.53, 45.56], [4.0, 1.88, 45.36], [1.96, 1.5, 45.43], [3.98, 2.99, 43.94], [3.98, 0.03, 44.11], [1.99, 1.65, 42.59], [0.05, 16.16, 42.66], [1.92, 4.48, 42.65], [3.99, 0.1, 41.24], [3.99, 2.98, 41.2], [1.97, 4.56, 39.81], [3.99, 1.78, 39.81], [1.97, 1.6, 39.8], [3.99, 2.99, 38.41], [3.99, 0.1, 38.37], [1.97, 1.68, 36.97], [3.99, 16.18, 36.97], [1.97, 4.48, 36.97], [3.99, 0.1, 35.58], [3.99, 2.98, 35.54], [1.97, 4.56, 34.14], [3.99, 1.78, 34.14], [1.97, 1.6, 34.14], [4.0, 3.01, 32.75], [4.01, 0.14, 32.57], [1.94, 1.64, 31.3], [3.9, 16.19, 31.18], [2.04, 4.45, 31.29], [0.01, 0.02, 29.67], [4.0, 2.96, 29.91], [1.96, 4.58, 28.39], [3.89, 1.86, 28.5], [2.07, 1.48, 28.4], [4.03, 3.13, 27.2]], "relaxed_positions_A": [[2.02, 8.43, 7.16], [0.01, 5.93, 7.17], [4.04, 1.52, 7.54], [2.02, 3.44, 7.51], [0.0, 1.64, 10.19], [2.02, 7.82, 10.26], [2.02, 3.56, 10.26], [4.04, 5.41, 10.44], [2.02, 3.53, 13.04], [0.0, 1.09, 13.21], [0.0, 5.42, 13.21], [2.02, 7.3, 13.39], [4.04, 5.42, 15.98], [2.02, 2.98, 16.16], [2.02, 7.3, 16.16], [0.0, 0.54, 16.34], [2.02, 7.31, 18.92], [0.0, 4.87, 19.1], [0.0, 0.55, 19.1], [2.02, 2.43, 19.28], [4.04, 0.54, 21.8], [2.02, 6.7, 22.13], [2.02, 2.42, 22.01], [4.03, 4.3, 22.26], [2.01, 2.24, 24.71], [4.04, 0.04, 24.76], [4.03, 4.03, 25.04], [2.01, 5.86, 25.5], [2.02, 17.07, 7.16], [0.01, 14.58, 7.17], [4.04, 10.16, 7.54], [2.02, 12.08, 7.51], [0.0, 10.29, 10.19], [2.02, 16.46, 10.26], [2.02, 12.2, 10.26], [4.04, 14.05, 10.44], [2.02, 12.18, 13.04], [0.0, 9.74, 13.21], [0.0, 14.06, 13.21], [2.02, 15.94, 13.39], [4.04, 14.06, 15.98], [2.02, 11.62, 16.16], [2.02, 15.94, 16.16], [0.0, 9.19, 16.34], [2.02, 15.95, 18.92], [0.0, 13.51, 19.1], [0.0, 9.19, 19.1], [2.02, 11.07, 19.28], [0.0, 9.2, 21.91], [2.02, 15.4, 21.97], [2.02, 11.1, 22.12], [0.0, 12.96, 22.23], [2.03, 11.25, 25.02], [4.04, 8.45, 24.93], [0.01, 13.25, 25.03], [2.03, 15.1, 25.04], [3.99, 14.58, 46.59], [1.99, 16.01, 45.55], [4.01, 13.37, 45.35], [1.96, 12.99, 45.42], [3.98, 14.48, 43.93], [3.99, 11.52, 44.1], [1.99, 13.14, 42.58], [0.05, 10.36, 42.65], [1.92, 15.97, 42.64], [3.99, 11.59, 41.23], [3.99, 14.47, 41.19], [1.97, 16.05, 39.8], [3.99, 13.27, 39.8], [1.97, 13.08, 39.8], [3.99, 14.47, 38.4], [3.99, 11.59, 38.36], [1.97, 13.17, 36.96], [3.99, 10.39, 36.97], [1.97, 15.97, 36.96], [3.99, 11.59, 35.57], [3.99, 14.47, 35.53], [1.97, 16.05, 34.13], [3.99, 13.27, 34.13], [1.97, 13.08, 34.13], [4.0, 14.5, 32.77], [4.01, 11.64, 32.66], [1.95, 13.16, 31.43], [3.88, 10.32, 31.3], [2.05, 15.99, 31.23], [0.01, 11.44, 29.79], [4.04, 14.54, 29.92], [1.93, 15.74, 28.22], [3.91, 13.12, 28.79], [2.04, 12.97, 28.78], [0.04, 13.83, 27.18], [3.99, 8.82, 46.59], [1.99, 10.25, 45.55], [4.01, 7.61, 45.35], [1.96, 7.22, 45.42], [3.98, 8.72, 43.93], [3.99, 5.75, 44.1], [1.99, 7.38, 42.58], [0.05, 4.6, 42.65], [1.92, 10.2, 42.64], [3.99, 5.83, 41.23], [3.99, 8.71, 41.19], [1.97, 10.29, 39.8], [3.99, 7.51, 39.8], [1.97, 7.32, 39.8], [3.99, 8.71, 38.4], [3.99, 5.83, 38.36], [1.97, 7.41, 36.96], [3.99, 4.63, 36.97], [1.97, 10.2, 36.96], [3.99, 5.83, 35.57], [3.99, 8.71, 35.53], [1.97, 10.29, 34.13], [3.99, 7.51, 34.13], [1.97, 7.32, 34.13], [4.0, 8.77, 32.79], [4.0, 5.86, 32.67], [1.95, 7.38, 31.37], [3.9, 4.6, 31.3], [2.05, 10.22, 31.33], [4.02, 5.76, 29.85], [4.02, 8.7, 30.09], [1.96, 10.24, 28.18], [3.93, 7.59, 28.67], [2.03, 7.32, 28.68], [4.01, 8.8, 27.41], [3.99, 3.05, 46.59], [1.99, 4.49, 45.55], [4.01, 1.84, 45.35], [1.96, 1.46, 45.42], [3.98, 2.96, 43.93], [3.99, -0.01, 44.1], [1.99, 1.61, 42.58], [0.05, 16.12, 42.65], [1.92, 4.44, 42.64], [3.99, 0.07, 41.23], [3.99, 2.95, 41.19], [1.97, 4.53, 39.8], [3.99, 1.75, 39.8], [1.97, 1.56, 39.8], [3.99, 2.95, 38.4], [3.99, 0.07, 38.36], [1.97, 1.65, 36.96], [3.99, 16.15, 36.97], [1.97, 4.44, 36.96], [3.99, 0.07, 35.57], [3.99, 2.95, 35.53], [1.97, 4.53, 34.13], [3.99, 1.75, 34.13], [1.97, 1.56, 34.13], [4.0, 2.98, 32.76], [4.01, 0.12, 32.59], [1.95, 1.61, 31.29], [3.9, 16.17, 31.18], [2.04, 4.43, 31.3], [0.0, 0.01, 29.69], [4.0, 2.95, 29.94], [1.96, 4.57, 28.39], [3.91, 1.86, 28.51], [2.06, 1.5, 28.43], [4.02, 3.14, 27.24]], "largest_force_eV_per_A": 0.01}, "notes_on_the_results": {"warnings": ["In the slab of BaTiO₃, the elements' potentials have shifted from the bulk's by amounts that differ by 0.28 eV, and their mean places its edges.", "BaTiO₃'s bare levels, and so the dipole, are those of its partly filled plane, and may be far from a real surface's. So may the line-up, where the crystals hardly bond."]}, "run_times": ["structure search with the learned potential PET-MAD and D3 (161 atoms): 299 s on 16 vCPUs (AMD EPYC).", "r²SCAN+rVV10 potentials and edges of a bulk crystal in our DFT code, 2 runs (4 to 5 atoms): 4 to 17 s each on 16 vCPUs (AMD EPYC, Intel Xeon).", "HSE06 band edges of a bulk crystal in our DFT code (4 atoms): 38 s on 16 vCPUs (Intel Xeon).", "HSE06 band edges of a bulk crystal in our DFT code (5 atoms): 19 s on 16 vCPUs (Intel Xeon).", "r²SCAN+rVV10 relaxation of a slab in our DFT code, 3 runs (56 to 161 atoms): 43 to 1,506 s each on 16 vCPUs (AMD EPYC, Intel Xeon).", "r²SCAN+rVV10 single point of a slab in our DFT code, 3 runs (56 to 161 atoms): 77 to 182 s each on 16 vCPUs (AMD EPYC, Intel Xeon)."]}